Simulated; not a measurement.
{"series": "The Σ13 (320)[001] symmetric tilt boundary in CsCl type crystals", "what_changes": "the crystal", "about": "These values are gathered from the members' own records, and the series may have further members that aren't given here. A pair of members is compared in the methods that have both. The methods disagree on it if two put it in opposite orders, each by more than any stated margin, and it's otherwise too close to tell if one is within that margin. Signs are counted likewise. A percentage is null where the mean size is within the margin. Agreement between methods doesn't show that they're right.", "quantities": [{"quantity": "the boundary's energy, in J/m²", "methods_and_checks": [{"for": ["CoAl"], "about": "DFT at 0 K in the DFT code, on the lowest form that a search with potentials found, but for any that was set aside. The boundary has the crystal's own composition. The parted faces keep the boundary's repeat, with no larger reconstruction, and may keep part of the boundary. A larger repeat or a further search may find a weaker cut. Our energies of conducting compounds' boundaries have no lab check, as we found no usable measurement."}, {"for": ["IrAl", "RhAl", "RuAl"], "about": "DFT at 0 K in the DFT code, on the lowest form that a search with potentials found, but for any that was set aside. r²SCAN relaxed it, and PBEsol and RPBE are single points, scaled to their own bulk volumes. The boundary has the crystal's own composition. The parted faces keep the boundary's repeat, with no larger reconstruction, and may keep part of the boundary. A larger repeat or a further search may find a weaker cut. Our energies of conducting compounds' boundaries have no lab check, as we found no usable measurement."}], "members": [{"member": "CoAl"}, {"member": "IrAl", "r²SCAN": 1.574, "PBEsol": 1.536, "RPBE": 1.35}, {"member": "RhAl", "r²SCAN": 1.682, "PBEsol": 1.63, "RPBE": 1.422}, {"member": "RuAl", "note": "The grains are distorted even in their middles (an atom's neighbours lie up to 0.20 Å from their places), so the two boundaries interact. ", "r²SCAN": 1.554, "PBEsol": 1.536, "RPBE": 1.378}]}, {"quantity": "the work of separation, in J/m²", "methods_and_checks": [{"for": ["CoAl"], "about": "DFT at 0 K in the DFT code, on the lowest form that a search with potentials found, but for any that was set aside. The boundary has the crystal's own composition. The parted faces keep the boundary's repeat, with no larger reconstruction, and may keep part of the boundary. A larger repeat or a further search may find a weaker cut. Our energies of conducting compounds' boundaries have no lab check, as we found no usable measurement."}, {"for": ["IrAl", "RhAl", "RuAl"], "about": "DFT at 0 K in the DFT code, on the lowest form that a search with potentials found, but for any that was set aside. r²SCAN relaxed it, and PBEsol and RPBE are single points, scaled to their own bulk volumes. The boundary has the crystal's own composition. The parted faces keep the boundary's repeat, with no larger reconstruction, and may keep part of the boundary. A larger repeat or a further search may find a weaker cut. Our energies of conducting compounds' boundaries have no lab check, as we found no usable measurement."}], "members": [{"member": "CoAl"}, {"member": "IrAl", "r²SCAN": 3.01, "PBEsol": 3.21, "RPBE": 2.46}, {"member": "RhAl", "r²SCAN": 2.8, "PBEsol": 3.02, "RPBE": 2.28}, {"member": "RuAl", "note": "The grains are distorted even in their middles (an atom's neighbours lie up to 0.20 Å from their places), so the two boundaries interact. ", "r²SCAN": 3.46, "PBEsol": 3.74, "RPBE": 2.97}]}, {"quantity": "the excess volume, in Å³/Å²", "methods_and_checks": [{"for": ["CoAl"], "about": "DFT at 0 K in the DFT code, on the lowest form that a search with potentials found, but for any that was set aside. The boundary has the crystal's own composition. The parted faces keep the boundary's repeat, with no larger reconstruction, and may keep part of the boundary. A larger repeat or a further search may find a weaker cut. Our energies of conducting compounds' boundaries have no lab check, as we found no usable measurement."}, {"for": ["IrAl", "RhAl", "RuAl"], "about": "DFT at 0 K in the DFT code, on the lowest form that a search with potentials found, but for any that was set aside. r²SCAN relaxed it, and PBEsol and RPBE are single points, scaled to their own bulk volumes. The boundary has the crystal's own composition. The parted faces keep the boundary's repeat, with no larger reconstruction, and may keep part of the boundary. A larger repeat or a further search may find a weaker cut. Our energies of conducting compounds' boundaries have no lab check, as we found no usable measurement."}], "members": [{"member": "CoAl"}, {"member": "IrAl", "r²SCAN": 0.47}, {"member": "RhAl", "r²SCAN": 0.47}, {"member": "RuAl", "note": "The grains are distorted even in their middles (an atom's neighbours lie up to 0.20 Å from their places), so the two boundaries interact. ", "r²SCAN": 0.25}]}]}